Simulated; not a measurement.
{"formula": "FrP7", "space_group": "Pbcm", "property": "electric field gradients and quadrupole couplings", "method": {"name": "r²SCAN+rVV10", "program": "dft", "known_error": "In our tests on 74 crystals, 83 quadrupole couplings of various elements lay typically 10% from the measured ones, and within 25% four times in five, though small ones can be far off."}, "notes": ["The gradients are for atoms at rest. Vzz is the tensor's principal value of largest size. A site's number counts its element's sites in the structure's order.", "We haven't compared a gradient at Fr with measurement, so the known error doesn't cover it.", "The values leave out spin–orbit coupling.", "The remaining notes are on the crystal's structure and ground state.", "Nearly all the compounds of Fr from which the hull is built are copies of like elements' compounds, so a missing competing phase is likelier than usual.", "The gap in r²SCAN+rVV10 is typically 20 to 30% too narrow, by our tests."], "caution": "Some of these results are doubtful; see the notes after them.", "values": {"sites": {"Fr": {"Vzz_1e21_V_per_m2": -15.1, "asymmetry": 0.58, "Vzz_axis": "towards a neighbouring P"}, "P1": {"Vzz_1e21_V_per_m2": -8.67, "asymmetry": 0.5}, "P2": {"Vzz_1e21_V_per_m2": 11.4, "asymmetry": 0.8}, "P3": {"Vzz_1e21_V_per_m2": -8.84, "asymmetry": 0.08}, "P4": {"Vzz_1e21_V_per_m2": -6.73, "asymmetry": 0.89}, "P5": {"Vzz_1e21_V_per_m2": -9.78, "asymmetry": 0.14}}}, "structure": {"cell": {"a": 9.219, "b": 9.584, "c": 9.712}, "sites": [["Fr", "4c", 0.2148, 0.25, 0], ["P", "4d", 0.0866, 0.6857, 0.25], ["P", "4d", 0.2534, 0.5313, 0.25], ["P", "4d", 0.4399, 0.6647, 0.25], ["P", "8e", 0.1653, 0.6263, 0.6348], ["P", "8e", 0.3941, 0.6774, 0.5895]], "relaxed_in": "r²SCAN+rVV10", "starting_structure": "a guess, made by putting other elements into another crystal's structure, with its cell estimated from like compounds, by learned potentials and a fit to DFT's volumes"}, "ground_state": {"method": "r²SCAN+rVV10", "program": "dft", "energy_above_hull_meV_per_atom": 0, "magnetic_order": "none"}, "notes_on_the_results": {"notes": ["Where the asymmetry is near 1, Vzz's sign and axis say little."]}, "run_times": {"this_property": ["r²SCAN+rVV10 single point with electric field gradients (32 atoms, 54 k-points): 34 s on 16 vCPUs (Intel Xeon)."]}}